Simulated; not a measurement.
{"formula": "Pd5Si", "space_group": "C2/m", "property": "plasma frequency and Fermi velocity", "method": {"name": "r²SCAN", "program": "The DFT code and BoltzTraP2 26.3.1", "known_error": "In our tests on 28 metals, its plasma frequencies missed the measured ones by 13% in the median and were mostly too high, most of all in the magnets Fe and FeSn, at 1.7 and 2.6 times the measured."}, "notes": ["BoltzTraP2 interpolated the bands from 5207 irreducible k-points. The sums over the Fermi surface are at 300 K, without spin–orbit coupling. The plasma frequency is Drude's, unscreened. All electrons are taken to have one mean free path λ, which isn't calculated. Correlations that make electrons heavier are left out."], "structure": {"cell": {"a": 8.913, "b": 4.209, "c": 5.367, "beta": 119.7}, "sites": [["Pd", "2a", 0, 0, 0], ["Pd", "4i", 0.3658, 0, 0.2174], ["Pd", "4i", 0.2986, 0, 0.6733], ["Si", "2c", 0, 0, 0.5]], "relaxed_in": "r²SCAN", "starting_structure": "a guess, made by putting other elements into a known structure and scaling its cell"}, "values": {"plasma_frequency_eV": 5.41, "rms_fermi_velocity_1e5_m_per_s": 5.52, "resistivity_times_mean_free_path_1e-16_ohm_m2": 10.1, "lowest_plasma_frequency_eV": 4.83, "highest_plasma_frequency_eV": 5.75, "resistivity_times_mean_free_path_along_best_axis_1e-16_ohm_m2": 8.24, "resistivity_times_mean_free_path_along_worst_axis_1e-16_ohm_m2": 12.8}, "ground_state": {"method": "r²SCAN", "program": "dft", "energy_above_hull_meV_per_atom": 64, "magnetic_order": "none"}, "notes_on_the_results": {"notes": ["The plasma frequency is 5.75 eV along b, 5.60 at 25° from the normal to the ab plane and 4.83 at 3° from [10−1], with a root mean square of 5.41. On their own k-mesh, these sums have 0.54 states per eV and atom at the Fermi level.", "The resistivity times λ is 8.24 × 10⁻¹⁶ Ω m² along b, 10.1 at 13° from the normal to the ab plane and 12.8 at 13° from a, with a harmonic mean of 10.1.", "The remaining notes are on the crystal's structure and ground state.", "Another structure of this formula, one built by analogy with a form of Pd₅Ge, in space group C2/m too but with its atoms arranged differently, lies 54 meV per atom below the crystal."]}, "run_times": {"this_property": ["r²SCAN single point with band energies (6 atoms, 480 k-points, bands at 238 k-points): 24 s on 4 vCPUs (AMD EPYC).", "r²SCAN single point with band energies, 10 runs (6 atoms, 480 k-points): from 12 s (bands at 320 k-points) to 19 s (bands at 1,301 k-points) on 16 vCPUs (AMD EPYC), summing to 2.5 min.", "BoltzTraP2, band interpolation and Boltzmann transport, 3 runs (6 atoms, 4 bands): from 11 s (238 irreducible k-points) to 18 s (1,768 irreducible k-points) on 4 vCPUs (Intel Xeon), summing to 41 s.", "BoltzTraP2, band interpolation and Boltzmann transport (6 atoms, 4 bands, 5,207 irreducible k-points): 66 s on 32 vCPUs (AMD EPYC).", "Together these used 80 vCPU-minutes."]}}